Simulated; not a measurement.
{"formula": "Ag2MgZr2F14", "space_group": "C2/m", "property": "magnetic ground state among collinear orders", "method": {"name": "r²SCAN", "program": "dft", "known_error": "On insulators without a U in our tests, it told rightly whether a magnet has a net moment or is an antiferromagnet in 124 of 135, missed measured ordered moments by 0.4 μB on average, and gave an order to 9 of 22 that really have none. Its competing phases and elements may have used one too. Put on one zero, their energies agreed within 0.13 meV per atom in nine of ten, but about one magnetic run in fifty ended in another state."}, "notes": ["The moments are spins alone, and a site's is that within a sphere whose radius is about 0.4 of its atom's shortest bond.", "A label such as F4 counts that element's sites, in the structure's order."], "caution": "Some of these results are doubtful; see the notes after them.", "values": {"magnetic_order": "antiferromagnetic", "kind_of_order_is_decided_in_this_method": true, "net_moment_μB_per_formula_unit": 0.0, "site_moments_μB": {"Ag": [0.47, -0.47], "F4": [0.05, -0.05], "F6": [0.07, -0.07]}, "list_of_orders": [{"order": "spins opposed in all of the bridged Ag–Ag pairs at 4.01 Å, half of the other Ag–Ag pairs at 4.02 Å, all of the Ag–Ag pairs at 5.88 Å and all at 7.85 Å", "energy_meV_per_magnetic_atom": -61}, {"order": "the ground state's order (spins opposed in all of the bridged Ag–Ag pairs at 4.01 Å, half of the other Ag–Ag pairs at 4.02 Å, none of the Ag–Ag pairs at 5.88 Å and all at 7.85 Å)", "energy_meV_per_magnetic_atom": -61}, {"order": "spins opposed in all of the bridged Ag–Ag pairs at 4.01 Å, half of the other Ag–Ag pairs at 4.02 Å, none of the Ag–Ag pairs at 5.88 Å and none at 7.85 Å", "energy_meV_per_magnetic_atom": -61}, {"order": "no moments", "energy_meV_per_magnetic_atom": 0}]}, "structure": {"cell": {"a": 8.971, "b": 6.626, "c": 9.157, "beta": 91.02}, "sites": [["Ag", "4i", 0.1921, 0, 0.3872], ["Mg", "2a", 0, 0, 0], ["Zr", "4i", 0.3899, 0, 0.7965], ["F", "2b", 0, 0.5, 0], ["F", "2c", 0, 0, 0.5], ["F", "4i", 0.1892, 0, 0.8889], ["F", "4i", 0.4026, 0, 0.2863], ["F", "8j", 0.0848, 0.2019, 0.1396], ["F", "8j", 0.1855, 0.3198, 0.3779]], "relaxed_in": "r²SCAN", "starting_structure": "a guess, made by putting other elements into another crystal's structure, and relaxing or resizing it with learned potentials"}, "ground_state": {"method": "r²SCAN", "program": "dft", "energy_above_hull_meV_per_atom": 3}, "notes_on_the_results": {"notes": ["By their coarse meshes of k-points, the list's energies can be several meV off.", "Spins are opposed in half of the Ag–Ag pairs at 4.03 Å and in all at 4.05 Å. The spins form (110) layers 2.0 to 3.3 Å apart, two up and two down. The pairs that F bridges at over 140° are Ag–F–Ag at 4.05 Å (180°), all opposed.", "This is the lowest state found from 15 collinear starts. The list's distances and energies, per Ag, are from rougher runs with fewer k-points, on the structure relaxed from parallel spins. With the two compared states relaxed and with the full k-points, this state lies 64 meV per Ag below the state without moments. The list leaves out further states, from −56 up.", "Without a U, the gap in r²SCAN of a compound with moments on an open d shell can be several times too narrow."]}}